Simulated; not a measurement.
{"series": "The slip by [1 -1 0] on (1 1 2) in D0₂₂ crystals", "what_changes": "the crystal", "about": "These values are gathered from the members' own records, and the series may have further members that aren't given here. A pair of members is compared in the methods that have both. The methods disagree on it if two put it in opposite orders, each by more than any stated margin, and it's otherwise too close to tell if one is within that margin. Signs are counted likewise. A percentage is null where the mean size is within the margin. Agreement between methods doesn't show that they're right.", "quantities": [{"quantity": "the highest energy on the straight path, in mJ/m²", "methods_and_checks": ["r²SCAN relaxed a member in the DFT code, with plane waves and PAW, and any other functional is a single point on that structure, scaled to its own volume but for HSE06 and TASK. The energy of slip hasn't been checked against measurements."], "members": [{"member": "TiAl3", "r2SCAN": 937.0, "PBEsol": 893.0, "RPBE": 827.0, "LDA": 925.0}, {"member": "TaAl3", "r2SCAN": 1192.0, "PBEsol": 1083.0, "RPBE": 1001.0, "LDA": 1130.0}], "agreement": {"margin": 5.0, "all methods": {"on_each_member's_sign": {"agree": 2, "disagree": 0}, "on_each_pair's_order": {"agree": 1, "disagree": 0}}, "PBEsol against r2SCAN": {"on_each_member's_sign": {"agree": 2, "disagree": 0}, "on_each_pair's_order": {"agree": 1, "disagree": 0}, "mean_difference": -76.5, "mean_absolute_difference_as_percent_of_the_mean_size": 7.2, "mean_absolute_difference_in_changes_between_members_as_percent_of_their_mean_size": 25.5}, "RPBE against r2SCAN": {"on_each_member's_sign": {"agree": 2, "disagree": 0}, "on_each_pair's_order": {"agree": 1, "disagree": 0}, "mean_difference": -150.0, "mean_absolute_difference_as_percent_of_the_mean_size": 14.1, "mean_absolute_difference_in_changes_between_members_as_percent_of_their_mean_size": 31.8}, "LDA against r2SCAN": {"on_each_member's_sign": {"agree": 2, "disagree": 0}, "on_each_pair's_order": {"agree": 1, "disagree": 0}, "mean_difference": -37.0, "mean_absolute_difference_as_percent_of_the_mean_size": 3.5, "mean_absolute_difference_in_changes_between_members_as_percent_of_their_mean_size": 19.6}}}]}